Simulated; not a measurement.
{"formula": "K3GdSb2O6", "space_group": "P-3m1", "property": "magnetic ordering temperature, exchange couplings and magnons", "method": {"name": "r²SCAN fit to collinear orders' energies, with a classical Monte Carlo", "program": "The DFT code and UppASD 6.0.2", "known_error": "Our tests had too few crystals with such spins to give its error."}, "notes": ["These values belong to the calculated collinear order, which may well not be the real one, and another order would have others.", "The couplings are from the energies of collinear orders, with the relaxed crystal held. 6 runs were made, in cells of up to 24 atoms. The k-meshes have 24 to 36 points.", "The model leaves out anisotropy, which can hold a collinear order against a small gain.", "The Curie–Weiss temperature is much rougher than an ordering temperature, and can have the wrong sign where couplings compete.", "A coupling's neighbours are the number of such pairs that an atom of its first site has, on average.", "With the same couplings, quantum spins S would have mean-field and Curie–Weiss temperatures (S + 1)/S times as large as these classical ones.", "The model leaves out the spins' dipolar energy, which matters where they order at a few kelvin.", "The values leave out spin–orbit coupling.", "The remaining notes are on the crystal's structure and ground state.", "The gap in r²SCAN is typically 20 to 30% too narrow, by our tests.", "r²SCAN can choose the wrong magnetic order, or give one to a crystal that really has none."], "caution": "Some of these results are doubtful; see the notes after them.", "structure": {"cell": {"a": 6.089, "c": 7.113}, "sites": [["K", "1a", 0, 0, 0], ["K", "2d", "1/3", "2/3", 0.3563], ["Gd", "1b", 0, 0, 0.5], ["Sb", "2d", "1/3", "2/3", 0.8266], ["O", "6i", 0.1738, 0.8262, 0.6929]], "relaxed_in": "r²SCAN", "starting_structure": "a guess, made by putting other elements into another crystal's structure, and relaxing or resizing it with learned potentials"}, "values": {"curie_temperature_K": null, "mean_field_temperature_K": null, "curie_weiss_temperature_K": -0.63, "model_keeps_the_order": false, "magnon_bandwidth_meV": null, "mean_spins_with_what_they_induce_μB": {"Gd": 7.0}, "chief_couplings": [{"pair": "Gd–Gd", "distance_Å": 6.09, "neighbours": 6, "J_meV": -0.03}, {"pair": "Gd–Gd", "distance_Å": 7.11, "neighbours": 2, "J_meV": 0.0}, {"pair": "Gd–Gd", "distance_Å": 9.36, "neighbours": 12, "J_meV": 0.0}]}, "ground_state": {"method": "r²SCAN", "program": "dft", "energy_above_hull_meV_per_atom": 0, "magnetic_order": "ferromagnetic", "kind_of_order_is_decided_in_this_method": false}, "notes_on_the_results": {"notes": ["They are fitted to E = −Σ J e·e over pairs of unit vectors, so a positive J favours parallel spins. There are 3 couplings, out to 9.4 Å, which take in those of longer bonds. They have as many terms as there are energies, so nothing tests the fit. One of the orders lies 0.11 meV per spin below the calculated order.", "All of one atom's couplings add up to: Gd −0.16 meV.", "Cooled in UppASD, the model ends in a spiral with a period of about 9.1 Å, 0.12 meV per spin below this order. In that state the Gd–Gd pairs at 6.09 Å that are parallel in this order have a mean cosine of −0.50, and the Gd–Gd pairs at 9.36 Å that are parallel in this order have a mean cosine of −0.50.", "In a classical Monte Carlo (UppASD) the cooled state orders at 0.14 K, against 0.32 K in mean field. Since that state isn't the collinear order that was calculated, neither of its temperatures is given as a value.", "The remaining notes are on the crystal's structure and ground state.", "The magnetic order is undecided, since the lowest states are too close to rank with confidence.", "The gap depends on the order: in r²SCAN and on the same k-points, another state, with opposed spins and no net moment, has a gap that is 0.10 eV wider."]}, "run_times": {"this_property": ["r²SCAN single point, 4 runs (24 atoms, 24 k-points, spin-polarised): 9 to 20 s each on 16 vCPUs (Intel Xeon), summing to 51 s.", "r²SCAN single point, 2 runs (24 atoms, 36 k-points, spin-polarised): 25 to 28 s each on 4 vCPUs (Intel Xeon).", "UppASD, classical Heisenberg Monte Carlo temperature scan with the model's ground state (1 spin and 10 couplings per cell, supercells of some thousands of spins): 23 s on 16 vCPUs (AMD EPYC).", "Together these used 23 vCPU-minutes."]}}